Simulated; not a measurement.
{"series": "Ordered monolayers: R = phenyl; bare wurtzite ZnO(10-10); 2.98 molecules per nm²", "what_changes": "the head", "about": "These values are gathered from the members' own records, and the series may have further members that aren't given here. A pair of members is compared in the methods that have both. The methods disagree on it if two put it in opposite orders, each by more than any stated margin, and it's otherwise too close to tell if one is within that margin. Signs are counted likewise. A percentage is null where the mean size is within the margin. Agreement between methods doesn't show that they're right.", "quantities": [{"quantity": "the energy of the equation, per molecule, in eV", "methods_and_checks": ["Plane-wave PAW DFT in VASP 6.6.1, at 0 K with no vibrations. rev-vdW-DF2 relaxed the structures, and r²SCAN+rVV10, optB88-vdW and BEEF-vdW are single points on those. These calculations missed our marks against measured monolayers, as their changes of work function are off by 69 to 87%, mostly too negative, and their energies are unchecked. A second, harder search of 55 random layers found a packing over 0.1 eV lower for 3 of them, by up to 0.3 eV (16%). It moved their changes of work function, which depend strongly on the packing, by about 0.14 eV (12%) on average, and by up to 1.6 eV."], "members": [{"member": "R–COOH → RCOO* + H*", "rev-vdW-DF2": -2.62, "r²SCAN+rVV10": -2.91, "optB88-vdW": -2.9, "BEEF-vdW": -2.39}, {"member": "R–NH₂ → RNH₂*", "rev-vdW-DF2": -1.65, "r²SCAN+rVV10": -1.79, "optB88-vdW": -1.85, "BEEF-vdW": -1.34}, {"member": "R–OH → RO* + H*", "rev-vdW-DF2": -2.12, "r²SCAN+rVV10": -2.38, "optB88-vdW": -2.34, "BEEF-vdW": -1.74}, {"member": "R–PO(OH)₂ → RPO₃H* + H*", "rev-vdW-DF2": -3.52, "r²SCAN+rVV10": -3.82, "optB88-vdW": -3.76, "BEEF-vdW": -3.17}, {"member": "R–SH → RS* + H*", "rev-vdW-DF2": -2.27, "r²SCAN+rVV10": -2.47, "optB88-vdW": -2.47, "BEEF-vdW": -2.03}, {"member": "R–SO₃H → RSO₃* + H*", "rev-vdW-DF2": -2.9, "r²SCAN+rVV10": -3.23, "optB88-vdW": -3.2, "BEEF-vdW": -2.68}], "agreement": {"margin": 0.1, "all methods": {"on_each_member's_sign": {"agree": 6, "disagree": 0}, "on_each_pair's_order": {"agree": 14, "disagree": 0, "too_close_to_tell": 1}}, "r²SCAN+rVV10 against rev-vdW-DF2": {"on_each_member's_sign": {"agree": 6, "disagree": 0}, "on_each_pair's_order": {"agree": 14, "disagree": 0, "too_close_to_tell": 1}, "mean_difference": -0.253, "mean_absolute_difference_as_percent_of_the_mean_size": 10.1, "mean_absolute_difference_in_changes_between_members_as_percent_of_their_mean_size": 10.6}, "optB88-vdW against rev-vdW-DF2": {"on_each_member's_sign": {"agree": 6, "disagree": 0}, "on_each_pair's_order": {"agree": 15, "disagree": 0}, "mean_difference": -0.24, "mean_absolute_difference_as_percent_of_the_mean_size": 9.5, "mean_absolute_difference_in_changes_between_members_as_percent_of_their_mean_size": 6.3}, "BEEF-vdW against rev-vdW-DF2": {"on_each_member's_sign": {"agree": 6, "disagree": 0}, "on_each_pair's_order": {"agree": 15, "disagree": 0}, "mean_difference": 0.288, "mean_absolute_difference_as_percent_of_the_mean_size": 11.5, "mean_absolute_difference_in_changes_between_members_as_percent_of_their_mean_size": 10.2}}}, {"quantity": "the change of work function, in eV", "methods_and_checks": ["Plane-wave PAW DFT in VASP 6.6.1, at 0 K with no vibrations. rev-vdW-DF2 relaxed the structures, and r²SCAN+rVV10, optB88-vdW and BEEF-vdW are single points on those. These calculations missed our marks against measured monolayers, as their changes of work function are off by 69 to 87%, mostly too negative, and their energies are unchecked. A second, harder search of 55 random layers found a packing over 0.1 eV lower for 3 of them, by up to 0.3 eV (16%). It moved their changes of work function, which depend strongly on the packing, by about 0.14 eV (12%) on average, and by up to 1.6 eV."], "members": [{"member": "R–COOH → RCOO* + H*", "rev-vdW-DF2": -0.89, "r²SCAN+rVV10": -0.84, "optB88-vdW": -0.9, "BEEF-vdW": -0.82}, {"member": "R–NH₂ → RNH₂*", "rev-vdW-DF2": -1.51, "r²SCAN+rVV10": -1.5, "optB88-vdW": -1.52, "BEEF-vdW": -1.47}, {"member": "R–OH → RO* + H*", "rev-vdW-DF2": -0.64, "r²SCAN+rVV10": -0.58, "optB88-vdW": -0.64, "BEEF-vdW": -0.56}, {"member": "R–PO(OH)₂ → RPO₃H* + H*", "rev-vdW-DF2": -0.72, "r²SCAN+rVV10": -0.64, "optB88-vdW": -0.72, "BEEF-vdW": -0.6}, {"member": "R–SH → RS* + H*", "rev-vdW-DF2": -0.68, "r²SCAN+rVV10": -0.6, "optB88-vdW": -0.68, "BEEF-vdW": -0.59}, {"member": "R–SO₃H → RSO₃* + H*", "rev-vdW-DF2": -0.74, "r²SCAN+rVV10": -0.68, "optB88-vdW": -0.74, "BEEF-vdW": -0.63}], "agreement": {"margin": 0.3, "all methods": {"on_each_member's_sign": {"agree": 6, "disagree": 0}, "on_each_pair's_order": {"agree": 5, "disagree": 0, "too_close_to_tell": 10}}, "r²SCAN+rVV10 against rev-vdW-DF2": {"on_each_member's_sign": {"agree": 6, "disagree": 0}, "on_each_pair's_order": {"agree": 5, "disagree": 0, "too_close_to_tell": 10}, "mean_difference": 0.0567, "mean_absolute_difference_as_percent_of_the_mean_size": 6.6, "mean_absolute_difference_in_changes_between_members_as_percent_of_their_mean_size": 8.8}, "optB88-vdW against rev-vdW-DF2": {"on_each_member's_sign": {"agree": 6, "disagree": 0}, "on_each_pair's_order": {"agree": 5, "disagree": 0, "too_close_to_tell": 10}, "mean_difference": -0.00333, "mean_absolute_difference_as_percent_of_the_mean_size": 0.4, "mean_absolute_difference_in_changes_between_members_as_percent_of_their_mean_size": 1.6}, "BEEF-vdW against rev-vdW-DF2": {"on_each_member's_sign": {"agree": 6, "disagree": 0}, "on_each_pair's_order": {"agree": 5, "disagree": 0, "too_close_to_tell": 10}, "mean_difference": 0.085, "mean_absolute_difference_as_percent_of_the_mean_size": 9.8, "mean_absolute_difference_in_changes_between_members_as_percent_of_their_mean_size": 10.6}}}]}